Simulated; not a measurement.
{"material": "Fm-3m LaSe(100) on Pm-3m Ca₃PN(100)", "family": "metals on semiconductors and insulators", "design": {"substrate": "Ca3PN", "film": "LaSe", "fit": 1}, "method": "One abrupt interface between two stoichiometric slabs in vacuum, at 0 K, with the film strained to the substrate. Indices are on the axes of each space group's standard setting. Each crystal was relaxed beforehand in r²SCAN+rVV10 in VASP. The learned potential PET-MAD ranked its faces and endings, and with D3 chose the arrangement, and but for magnetic metals and some other magnets set the film's thinning and inner displacements and each slab's far face, which DFT holds as they are. r²SCAN+rVV10 in our DFT code (PAW, 480 eV, dipole correction) relaxed up to 6 Å on each side of the interface, and the same atoms of each slab alone, for up to three pairs of endings. The values are those of the pair with the highest work of separation less the cost of its two cuts, which is the potential's less what the bare slabs gain in DFT. Band edges are those of the unstrained bulk crystals in HSE06, plus any spin–orbit shift from r²SCAN in VASP, lined up by the atoms' potentials in each slab's middle, and followed to the interface along any field there.", "check_against_measurements": {"summary": "The barriers were compared with published measurements on 249 pairs, whatever face was measured and with a pair's two barriers related by its measured gap, and were 0.45 eV off for electrons and 0.53 for holes (root mean square), with the largest misses on wide gaps. Their differences between two substrates under one metal beat predicting none, though for electrons only narrowly without the gaps of over 5 eV, but those between two metals on one substrate didn't: they were 0.44 eV off against 0.38, though 70% of those measured at 0.2 eV or more had the right sign. The works were compared with those of 62 pairs, mostly from liquid drops on ceramics or glass and then raised by 28% (the median by which the solid metals' calculated surface energies exceed their liquids' measured surface tensions), and were 0.76 J/m² too high on average, most of all on nitrides, SiC and diamond, and their differences were worse than predicting none (1.04 against 0.54 J/m²). The dipole is unchecked. Where two metals' barriers were calculated to differ by 0.65 eV or more, the measured difference was typically a third of that, so a ranking of metals is the calculation's, and may not hold in real contacts. The 25 electron barriers that were calculated at 0.6 eV or less, with 1.5 eV or more for holes, were 0.5 eV too low on average. About a fifth of the library was added after this comparison: most of its magnets, ordered alloys and semimetals, every crystal of over 24 atoms, and those with Pr, Nd or a noble gas. Eleven electron barriers with those metals, seven of them Cr's, were then 0.77 eV off, or 0.43 without Cr on BN, which was 2.2 eV too low. Three more were stopped unfinished.", "properties": {"electron barrier": {"bar": "missed, with an error in a change of substrate of 0.63 eV, against a bar of 0.40 and 1.31 for predicting no change", "least_change_taken_as_resolved": "0.65 eV"}, "hole barrier": {"bar": "missed, with an error in a change of substrate of 0.80 eV, against a bar of 0.40 and 1.71 for predicting no change", "least_change_taken_as_resolved": "0.8 eV"}}, "failed": {"a barrier's change between two metals on one substrate": "an error of 0.44 eV, against a bar of 0.40 and 0.38 for predicting no change", "work of separation": "an error in a change of 1.04 J/m², against a bar of 0.45 and 0.54 for predicting no change"}}, "known_limit": "Against measurements of liquid metals on crystals with a gap, this method's works of separation did worse than predicting no change. They are those of ideal, clean faces, and can be many times the measured ones, above all on diamond, SiC and nitrides.", "warnings": ["Nothing tests how far the two crystals would react in time, or whether this interface could be grown. Other faces, endings or oxygen contents can give very different values."], "caution": "Some of these results are doubtful; see the notes after them.", "substrate": {"formula": "Ca3PN", "space_group": "Pm-3m", "lattice_lengths_A": [4.697, 4.697, 4.697], "face": "(100)", "cells_in_the_ending": 2, "outer_planes_before_relaxing": "Ca₂N, Ca₂P₂ at 2.3 Å", "on_the_relaxed_bare_face": "each element's outermost atom lies at a depth of 0.0 Å for Ca, 0.1 Å for N and 2.2 Å for P", "hse06_gap_eV": 1.62, "r2scan_rvv10_gap_without_spin_orbit_coupling_eV": 1.11, "spin_orbit_coupling_included": false, "bare_ionisation_energy_eV": 2.87, "bare_electron_affinity_eV": 1.25}, "film": {"formula": "LaSe", "space_group": "Fm-3m", "lattice_lengths_A": [6.083, 6.083, 6.083], "face": "(100)", "cells_in_the_ending": 1, "outer_planes_before_relaxing": "LaSe, LaSe at 3.0 Å", "on_the_relaxed_bare_face": "each element's outermost atom lies at a depth of 0.0 Å for Se and 0.4 Å for La", "note": "The lattice lengths are the unstrained crystal's, and the bare levels the strained film's.", "bare_work_function_eV": 2.43}, "fit": "5 cells of LaSe(100) on 4 of Ca₃PN(100), with [031] along [001], in 88.3 Å² and 140 atoms; the film is strained by −2.3% and −2.3% in the plane and +0.7% along its normal", "values": {"electron_barrier_eV": 0.45, "hole_barrier_eV": 1.17, "work_of_separation_J_per_m2": 1.04, "shortest_distance_across_A": 2.25, "interface_dipole_eV": 0.74}, "standard_errors": {}, "definitions": {"electron_barrier_eV": "The substrate's conduction edge less the Fermi level.", "hole_barrier_eV": "The Fermi level less the substrate's valence edge.", "work_of_separation_J_per_m2": "The energy to part the interface into two relaxed slabs, with the film still strained.", "shortest_distance_across_A": "The shortest distance between an atom of the substrate and one of the film.", "interface_dipole_eV": "How far joining raises the film's levels against the substrate's, from where a common vacuum level puts them."}, "search": ["the learned potential PET-MAD, with D3's dispersion, relaxed 32 placings of 2 pairs of endings, and has a work of separation of 1.06 J/m² for this one", "Ca₃PN(100) is made neutral by a partly filled outer plane, and ends, before relaxing and in 2 cells of its face, in Ca₂N, Ca₂P₂ at 2.3 Å", "LaSe ends, before relaxing and in one cell of its face, in LaSe, LaSe at 3.0 Å"], "other_endings": ["in the same DFT with Ca₃PN ending in CaP, Ca₄N₂ at 2.3 Å, which ranks 0.20 J/m² behind: electron barrier 0.42 eV, hole barrier 1.20 eV, dipole +0.19 eV and work of separation 0.91 J/m², with a bare ionisation energy of 3.43 eV for Ca₃PN and La–N nearest across (its joined cell's furthest atom, of La, moved 1.82 Å; less sure, for a field in a slab and a rearranged joined cell)"], "bonding": "shortest distance across 2.25 Å (La–N, the film's atom first); contacts within 1.17 times their covalent radii and 0.7 Å of both atoms' shortest: La–N 2.3 per nm² at 2.25–2.32 Å, Se–Ca 4.5 per nm² at 2.87–3.01 Å", "structure": {"cell_A": [[0.0, 9.395, 0.0], [-9.395, 0.0, 0.0], [0.0, 0.0, 50.4]], "symbols": "Ca Ca N Ca P Ca P Ca Ca N Ca Ca N Ca P Ca P Ca Ca N Ca Ca N Ca P Ca P Ca Ca N Ca Ca N Ca P Ca P Ca Ca N Ca Ca N Ca P Ca P Ca Ca N Ca Ca N Ca P Ca P Ca Ca N Ca Ca N Ca P Ca P Ca Ca N Ca Ca N Ca P Ca P Ca Ca N Ca Ca N Ca P Ca P Ca Ca N Ca Ca N Ca P Ca P Ca Ca N La Se La Se La Se La Se La Se La Se La Se La Se La Se La Se La Se La Se La Se La Se La Se La Se La Se La Se La Se La Se", "substrate_atoms": 100, "positions_from_the_learned_potential_A": [[-0.34, 2.35, 8.06], [-3.04, 9.39, 7.59], [-2.44, 2.34, 7.69], [-3.01, 2.35, 9.88], [-9.22, 0.0, 9.86], [-6.71, 2.35, 9.88], [-4.73, 9.39, 10.17], [-0.01, 2.35, 11.97], [-2.28, 9.39, 12.15], [-2.36, 2.35, 12.19], [-4.7, 2.34, 12.45], [-7.08, 9.39, 12.17], [-7.02, 2.35, 12.14], [-2.35, 2.35, 14.52], [0.0, 0.0, 14.52], [-7.05, 2.35, 14.52], [-4.7, 0.0, 14.52], [0.0, 2.35, 16.87], [-2.35, 0.0, 16.87], [-2.35, 2.35, 16.87], [-4.7, 2.35, 16.87], [-7.05, 0.0, 16.87], [-7.05, 2.35, 16.87], [-2.35, 2.35, 19.22], [0.0, 0.0, 19.22], [-7.05, 2.35, 19.22], [-4.7, 0.0, 19.22], [0.0, 2.35, 21.57], [-2.35, 0.0, 21.57], [-2.35, 2.35, 21.57], [-4.7, 2.35, 21.57], [-7.05, 0.0, 21.57], [-7.05, 2.35, 21.57], [-2.35, 2.35, 23.92], [0.0, 0.0, 23.92], [-7.05, 2.35, 23.92], [-4.7, 0.0, 23.92], [-9.36, 2.68, 26.03], [-1.93, 9.39, 26.21], [-2.32, 2.32, 26.32], [-4.67, 1.98, 26.4], [-7.39, 9.39, 26.2], [-7.02, 2.35, 26.27], [-1.9, 2.42, 28.56], [-0.01, 0.12, 28.44], [-7.33, 2.39, 28.53], [-4.96, 9.2, 28.96], [-4.74, 2.37, 30.44], [-7.44, 0.15, 30.74], [-6.89, 2.56, 31.03], [-0.34, 7.04, 8.06], [-3.04, 4.7, 7.59], [-2.44, 7.04, 7.69], [-3.01, 7.04, 9.88], [-9.22, 4.7, 9.86], [-6.71, 7.04, 9.88], [-4.73, 4.69, 10.17], [-0.01, 7.04, 11.97], [-2.28, 4.69, 12.15], [-2.36, 7.04, 12.19], [-4.7, 7.04, 12.45], [-7.08, 4.7, 12.17], [-7.02, 7.04, 12.14], [-2.35, 7.05, 14.52], [0.0, 4.7, 14.52], [-7.05, 7.05, 14.52], [-4.7, 4.7, 14.52], [0.0, 7.05, 16.87], [-2.35, 4.7, 16.87], [-2.35, 7.05, 16.87], [-4.7, 7.05, 16.87], [-7.05, 4.7, 16.87], [-7.05, 7.05, 16.87], [-2.35, 7.05, 19.22], [0.0, 4.7, 19.22], [-7.05, 7.05, 19.22], [-4.7, 4.7, 19.22], [0.0, 7.05, 21.57], [-2.35, 4.7, 21.57], [-2.35, 7.05, 21.57], [-4.7, 7.05, 21.57], [-7.05, 4.7, 21.57], [-7.05, 7.05, 21.57], [-2.35, 7.05, 23.92], [0.0, 4.7, 23.92], [-7.05, 7.05, 23.92], [-4.7, 4.7, 23.92], [-0.01, 6.66, 26.02], [-2.69, 4.7, 26.28], [-2.34, 7.07, 26.38], [-4.73, 7.39, 26.49], [-6.65, 4.71, 26.29], [-7.09, 7.04, 26.29], [-2.07, 7.07, 28.65], [-0.04, 4.69, 28.18], [-7.67, 7.13, 28.58], [-4.58, 4.54, 28.53], [-5.32, 6.49, 30.62], [-8.29, 4.49, 30.7], [-7.55, 6.79, 30.95], [-5.48, 5.87, 42.48], [-8.3, 6.81, 42.81], [-8.29, 6.8, 39.62], [-5.48, 5.86, 39.56], [-5.46, 5.87, 36.57], [-8.29, 6.8, 36.46], [-8.21, 6.85, 33.12], [-5.41, 5.85, 33.48], [-1.72, 7.75, 42.48], [-4.54, 8.69, 42.81], [-4.54, 8.68, 39.62], [-1.72, 7.74, 39.56], [-1.72, 7.75, 36.53], [-4.54, 8.68, 36.62], [-4.45, 8.73, 33.71], [-1.7, 7.75, 33.26], [-3.6, 2.11, 42.48], [-6.42, 3.05, 42.81], [-6.42, 3.04, 39.62], [-3.6, 2.11, 39.56], [-3.59, 2.11, 36.52], [-6.42, 3.05, 36.5], [-6.51, 2.96, 33.29], [-3.61, 2.15, 33.21], [-9.24, 3.99, 42.48], [-2.66, 4.93, 42.81], [-2.66, 4.92, 39.62], [-9.24, 3.99, 39.56], [-9.25, 3.98, 36.57], [-2.66, 4.93, 36.58], [-2.63, 4.95, 33.64], [-9.27, 4.02, 33.42], [-7.36, 0.23, 42.48], [-0.78, 1.17, 42.81], [-0.78, 1.17, 39.62], [-7.36, 0.23, 39.56], [-7.36, 0.22, 36.62], [-0.78, 1.17, 36.6], [-0.85, 1.18, 33.68], [-7.37, 0.19, 33.62]], "relaxed_positions_A": [[-0.34, 2.35, 8.06], [-3.04, 9.39, 7.59], [-2.44, 2.34, 7.69], [-3.01, 2.35, 9.88], [-9.22, 0.0, 9.86], [-6.71, 2.35, 9.88], [-4.73, 9.39, 10.17], [-0.01, 2.35, 11.97], [-2.28, 9.39, 12.15], [-2.36, 2.35, 12.19], [-4.7, 2.34, 12.45], [-7.08, 9.39, 12.17], [-7.02, 2.35, 12.14], [-2.35, 2.35, 14.52], [0.0, 0.0, 14.52], [-7.05, 2.35, 14.52], [-4.7, 0.0, 14.52], [0.0, 2.35, 16.87], [-2.35, 0.0, 16.87], [-2.35, 2.35, 16.87], [-4.7, 2.35, 16.87], [-7.05, 0.0, 16.87], [-7.05, 2.35, 16.87], [-2.35, 2.35, 19.22], [0.0, 0.0, 19.22], [-7.05, 2.35, 19.22], [-4.7, 0.0, 19.22], [0.0, 2.35, 21.57], [-2.35, 0.0, 21.57], [-2.35, 2.35, 21.57], [-4.7, 2.35, 21.57], [-7.05, 0.0, 21.57], [-7.05, 2.35, 21.57], [-2.35, 2.35, 23.92], [0.0, 0.0, 23.92], [-7.05, 2.35, 23.92], [-4.7, 0.0, 23.92], [-9.37, 2.68, 26.05], [-1.94, 9.39, 26.25], [-2.32, 2.32, 26.34], [-4.68, 2.01, 26.43], [-7.37, 9.39, 26.24], [-7.03, 2.35, 26.26], [-1.86, 2.43, 28.6], [0.0, 0.11, 28.46], [-7.32, 2.41, 28.54], [-5.04, 9.26, 28.89], [-4.72, 2.41, 30.45], [-7.44, 0.15, 30.75], [-6.89, 2.59, 31.04], [-0.34, 7.04, 8.06], [-3.04, 4.7, 7.59], [-2.44, 7.04, 7.69], [-3.01, 7.04, 9.88], [-9.22, 4.7, 9.86], [-6.71, 7.04, 9.88], [-4.73, 4.69, 10.17], [-0.01, 7.04, 11.97], [-2.28, 4.69, 12.15], [-2.36, 7.04, 12.19], [-4.7, 7.04, 12.45], [-7.08, 4.7, 12.17], [-7.02, 7.04, 12.14], [-2.35, 7.05, 14.52], [0.0, 4.7, 14.52], [-7.05, 7.05, 14.52], [-4.7, 4.7, 14.52], [0.0, 7.05, 16.87], [-2.35, 4.7, 16.87], [-2.35, 7.05, 16.87], [-4.7, 7.05, 16.87], [-7.05, 4.7, 16.87], [-7.05, 7.05, 16.87], [-2.35, 7.05, 19.22], [0.0, 4.7, 19.22], [-7.05, 7.05, 19.22], [-4.7, 4.7, 19.22], [0.0, 7.05, 21.57], [-2.35, 4.7, 21.57], [-2.35, 7.05, 21.57], [-4.7, 7.05, 21.57], [-7.05, 4.7, 21.57], [-7.05, 7.05, 21.57], [-2.35, 7.05, 23.92], [0.0, 4.7, 23.92], [-7.05, 7.05, 23.92], [-4.7, 4.7, 23.92], [-0.02, 6.67, 26.04], [-2.69, 4.69, 26.31], [-2.34, 7.07, 26.4], [-4.73, 7.36, 26.53], [-6.69, 4.71, 26.28], [-7.09, 7.05, 26.29], [-2.05, 7.02, 28.69], [-0.03, 4.69, 28.17], [-7.64, 7.11, 28.6], [-4.65, 4.58, 28.49], [-5.28, 6.46, 30.65], [-8.34, 4.49, 30.73], [-7.52, 6.79, 30.99], [-5.47, 5.87, 42.5], [-8.29, 6.81, 42.83], [-8.29, 6.8, 39.64], [-5.47, 5.86, 39.58], [-5.45, 5.86, 36.56], [-8.29, 6.8, 36.5], [-8.19, 6.85, 33.13], [-5.41, 5.85, 33.51], [-1.71, 7.75, 42.5], [-4.53, 8.69, 42.83], [-4.53, 8.68, 39.64], [-1.71, 7.74, 39.58], [-1.72, 7.76, 36.45], [-4.54, 8.69, 36.62], [-4.43, 8.73, 33.66], [-1.67, 7.76, 33.26], [-3.59, 2.11, 42.5], [-6.41, 3.05, 42.83], [-6.41, 3.05, 39.64], [-3.59, 2.11, 39.58], [-3.58, 2.1, 36.4], [-6.41, 3.04, 36.53], [-6.48, 2.98, 33.29], [-3.61, 2.14, 33.23], [-9.23, 3.99, 42.5], [-2.65, 4.93, 42.83], [-2.65, 4.92, 39.64], [-9.23, 3.99, 39.58], [-9.24, 3.99, 36.56], [-2.65, 4.93, 36.53], [-2.62, 4.95, 33.52], [-9.25, 4.02, 33.47], [-7.35, 0.23, 42.5], [-0.77, 1.17, 42.83], [-0.77, 1.17, 39.64], [-7.35, 0.23, 39.58], [-7.35, 0.22, 36.61], [-0.76, 1.17, 36.58], [-0.84, 1.17, 33.6], [-7.35, 0.2, 33.62]], "largest_force_eV_per_A": 0.067}, "notes_on_the_results": {"warnings": ["The slab of Ca₃PN carries a field, by which its levels are put 0.19 eV lower at the interface than in its middle. The values are less sure for that.", "Ca₃PN's bare levels, and so the dipole, are those of its partly filled plane, and may be far from a real surface's. So may the line-up, where the crystals hardly bond.", "The joined cell has rearranged, moving an atom of Ca in Ca₃PN by 1.3 Å, and another search could end elsewhere."]}, "run_times": ["structure search with the learned potential PET-MAD and D3 (140 atoms): 286 s on 16 vCPUs (AMD EPYC).", "r²SCAN+rVV10 potentials and edges of a bulk crystal in our DFT code (5 atoms): 4 s on 16 vCPUs (AMD EPYC).", "HSE06 band edges of a bulk crystal in our DFT code (5 atoms): 7 s on 16 vCPUs (AMD EPYC).", "r²SCAN+rVV10 relaxation of a slab in our DFT code, 5 runs (40 to 140 atoms): 105 to 1,588 s each on 16 vCPUs (Intel Xeon).", "r²SCAN+rVV10 single point of a slab in our DFT code, 5 runs (40 to 140 atoms): 78 to 1,212 s each on 16 vCPUs (Intel Xeon)."]}